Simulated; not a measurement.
{"material": "P2₁/c La₂SiO₅(100) on Pm-3m CsBr(110)", "family": "junctions of semiconductors and insulators", "design": {"substrate": "CsBr", "film": "La2SiO5", "fit": 1}, "method": "One abrupt interface between two stoichiometric slabs in vacuum, at 0 K, with the film strained to the substrate. Indices are on the axes of each space group's standard setting. Each crystal was relaxed beforehand in r²SCAN+rVV10 in VASP. The learned potential PET-MAD ranked its faces and endings, and with D3 chose the arrangement, and but for magnetic metals and some other magnets set the film's thinning and inner displacements and each slab's far face, which DFT holds as they are. r²SCAN+rVV10 in our DFT code (PAW, 480 eV, dipole correction) relaxed up to 6 Å on each side of the interface, and the same atoms of each slab alone, for up to three pairs of endings. The values are those of the pair with the highest work of separation less the cost of its two cuts, which is the potential's less what the bare slabs gain in DFT. Band edges are those of the unstrained bulk crystals in HSE06, plus any spin–orbit shift from r²SCAN in VASP, lined up by the atoms' potentials in each slab's middle, and followed to the interface along any field there.", "check_against_measurements": {"summary": "The valence offsets were compared with published measurements on 103 pairs, whatever face was measured, and the conduction offsets on 40, many of them derived from measured gaps. They were 0.91 and 0.93 eV off (root mean square). Half of the valence offsets were within 0.38 eV, but 19 missed by over 1 eV, and the worst by 3.9 eV. Sorted afterwards, those with a face that is said to be made neutral by a partly filled plane, or with a warning of a field, did no better than predicting no change, and those with a gap of over 6 eV were about 1.2 eV off. The work and the dipole are unchecked. About a fifth of the library was added after this comparison: most of its magnets, ordered alloys and semimetals, every crystal of over 24 atoms, and those with Pr, Nd or a noble gas.", "properties": {"valence offset": {"bar": "missed, with a mean error in a change of 0.92 eV, against a bar of 0.35 and 1.76 for predicting no change", "least_change_taken_as_resolved": "0.95 eV"}, "conduction offset": {"bar": "missed, with a mean error in a change of 0.70 eV, against a bar of 0.35 and 1.42 for predicting no change", "least_change_taken_as_resolved": "0.95 eV"}}}, "warnings": ["Only those faces of La₂SiO₅ that have small cells were tried, so it may have one of lower energy.", "Nothing tests how far the two crystals would react in time, or whether this interface could be grown. Other faces, endings or oxygen contents can give very different values."], "caution": "Some of these results are doubtful; see the notes after them.", "substrate": {"formula": "CsBr", "space_group": "Pm-3m", "lattice_lengths_A": [4.271, 4.271, 4.271], "face": "(110)", "cells_in_the_ending": 1, "outer_planes_before_relaxing": "CsBr, CsBr at 3.0 Å", "on_the_relaxed_bare_face": "each element's outermost atom lies at a depth of 0.0 Å for Br and 0.0 Å for Cs", "hse06_gap_eV": 5.57, "r2scan_rvv10_gap_without_spin_orbit_coupling_eV": 5.26, "spin_orbit_coupling_included": true, "bare_ionisation_energy_eV": 6.09, "bare_electron_affinity_eV": 0.52}, "film": {"formula": "La2SiO5", "space_group": "P2_1/c", "lattice_lengths_A": [9.279, 7.502, 7.012], "face": "(100)", "cells_in_the_ending": 1, "outer_planes_before_relaxing": "La₂O₂, O₂ at 0.4 Å, Si₂O₂ at 1.0 Å, O₄ at 2.6 Å", "on_the_relaxed_bare_face": "each element's outermost atom lies at a depth of 0.0 Å for O, 0.1 Å for La and 0.7 Å for Si", "note": "The lattice lengths are the unstrained crystal's, and the bare levels the strained film's.", "hse06_gap_eV": 6.24, "r2scan_rvv10_gap_without_spin_orbit_coupling_eV": 5.07, "spin_orbit_coupling_included": true, "bare_ionisation_energy_eV": 6.09, "bare_electron_affinity_eV": -0.15}, "fit": "3 cells of La₂SiO₅(100) on 6 of CsBr(110), with [010] along [1-11], in 154.8 Å² and 360 atoms; the film is strained by −0.5% and −1.4% in the plane and +1.1% along its normal", "values": {"valence_offset_eV": -0.04, "conduction_offset_eV": 0.64, "work_of_separation_J_per_m2": 0.63, "shortest_distance_across_A": 2.96, "interface_dipole_eV": -0.04, "alignment": "between types I and II, as the two valence edges are nearly level"}, "standard_errors": {}, "definitions": {"valence_offset_eV": "The film's valence edge less the substrate's.", "conduction_offset_eV": "The film's conduction edge less the substrate's.", "work_of_separation_J_per_m2": "The energy to part the interface into two relaxed slabs, with the film still strained.", "shortest_distance_across_A": "The shortest distance between an atom of the substrate and one of the film.", "interface_dipole_eV": "How far joining raises the film's levels against the substrate's, from where a common vacuum level puts them."}, "search": ["the learned potential PET-MAD, with D3's dispersion, relaxed 32 placings, and has a work of separation of 0.59 J/m² for this one", "CsBr ends, before relaxing and in one cell of its face, in CsBr, CsBr at 3.0 Å", "La₂SiO₅ ends, before relaxing and in one cell of its face, in La₂O₂, O₂ at 0.4 Å, Si₂O₂ at 1.0 Å, O₄ at 2.6 Å"], "other_endings": [], "bonding": "shortest distance across 2.96 Å (O–Cs, the film's atom first); contacts within 1.17 times their covalent radii and 0.7 Å of both atoms' shortest: O–Cs 9.0 per nm² at 2.96–3.60 Å, La–Br 3.9 per nm² at 3.08–3.18 Å, Si–Cs 3.9 per nm² at 3.49–3.62 Å", "structure": {"cell_A": [[4.271, 6.04, 0.0], [-17.084, 12.08, 0.0], [0.0, 0.0, 56.0]], "symbols": "Cs Br Cs Br Cs Br Cs Br Cs Br Cs Br Cs Br Cs Br Cs Br Cs Br Cs Br Cs Br Cs Br Cs Br Cs Br Cs Br Cs Br Cs Br Cs Br Cs Br Cs Br Cs Br Cs Br Cs Br Cs Br Cs Br Cs Br Cs Br Cs Br Cs Br Cs Br Cs Br Cs Br Cs Br Cs Br Cs Br O O La La O O Si Si O O O O O O La La La La O O O O O O Si Si O O La La O O O O La La O O Si Si O O O O O O La La La La O O O O O O Si Si O O La La O O O O La La O O Si Si O O O O O O La La La La O O O O O O Si Si O O La La O O O O La La O O Si Si O O O O O O La La La La O O O O O O Si Si O O La La O O O O La La O O Si Si O O O O O O La La La La O O O O O O Si Si O O La La O O O O La La O O Si Si O O O O O O La La La La O O O O O O Si Si O O La La O O O O La La O O Si Si O O O O O O La La La La O O O O O O Si Si O O La La O O O O La La O O Si Si O O O O O O La La La La O O O O O O Si Si O O La La O O O O La La O O Si Si O O O O O O La La La La O O O O O O Si Si O O La La O O", "substrate_atoms": 72, "positions_from_the_learned_potential_A": [[-12.81, 15.1, 6.63], [-14.95, 12.08, 6.61], [-12.8, 12.09, 9.64], [-10.69, 15.1, 9.63], [-12.81, 15.1, 12.67], [-10.68, 12.08, 12.67], [-12.81, 12.08, 15.69], [-10.68, 15.1, 15.69], [-12.81, 15.09, 18.88], [-10.66, 11.84, 18.73], [-14.18, 10.34, 22.28], [-12.16, 13.34, 22.15], [-8.54, 9.06, 6.63], [-6.41, 12.08, 6.61], [-8.53, 6.05, 9.64], [-6.42, 9.06, 9.63], [-8.54, 9.06, 12.67], [-6.41, 6.04, 12.67], [-4.27, 12.08, 15.69], [-6.41, 9.06, 15.69], [-8.35, 9.1, 18.58], [-6.39, 6.04, 18.87], [-8.5, 6.1, 22.03], [-6.44, 9.12, 21.91], [-8.54, 15.1, 6.63], [-10.68, 12.08, 6.61], [-8.53, 12.09, 9.64], [-10.69, 9.06, 9.63], [-8.54, 15.1, 12.67], [-6.41, 12.08, 12.67], [-8.54, 12.08, 15.69], [-10.68, 9.06, 15.69], [-8.54, 14.85, 18.64], [-6.23, 12.12, 18.68], [-10.02, 10.21, 22.11], [-7.98, 13.33, 22.07], [-4.27, 9.06, 6.63], [-6.41, 6.04, 6.61], [-4.26, 6.05, 9.64], [-2.14, 9.06, 9.63], [-4.27, 9.06, 12.67], [-2.14, 6.04, 12.67], [-4.27, 6.04, 15.69], [-2.14, 9.06, 15.69], [-4.26, 9.06, 18.81], [-2.28, 6.01, 18.65], [-4.14, 5.89, 21.96], [-2.06, 8.97, 21.87], [0.0, 3.02, 6.63], [2.13, 6.04, 6.61], [-17.07, 12.09, 9.64], [2.13, 3.02, 9.63], [0.0, 3.02, 12.67], [-14.95, 12.08, 12.67], [0.0, 0.0, 15.69], [-14.95, 15.1, 15.69], [-0.01, 3.22, 18.61], [-14.95, 12.06, 18.94], [-15.78, 13.81, 22.22], [-13.6, 16.89, 22.04], [0.0, 9.06, 6.63], [-2.14, 6.04, 6.61], [0.01, 6.05, 9.64], [-2.14, 3.02, 9.63], [0.0, 9.06, 12.67], [2.14, 6.04, 12.67], [0.0, 6.04, 15.69], [-2.14, 3.02, 15.69], [-0.16, 9.03, 18.56], [2.11, 6.25, 18.68], [1.49, 7.72, 22.06], [-0.69, 4.71, 21.94], [-13.61, 15.83, 49.36], [0.42, 5.46, 49.35], [-16.43, 11.64, 49.36], [-0.85, 3.48, 49.36], [2.92, 6.75, 49.39], [-13.99, 13.04, 49.39], [-14.29, 14.52, 48.74], [1.43, 6.54, 48.74], [-10.46, 16.18, 48.69], [1.14, 2.38, 48.69], [-13.93, 14.58, 47.1], [1.49, 6.19, 47.1], [-16.37, 11.83, 47.09], [-1.0, 3.36, 47.09], [-14.44, 10.53, 46.21], [0.87, 1.98, 46.22], [3.19, 4.79, 45.91], [-12.05, 13.45, 45.92], [-12.01, 15.63, 45.04], [1.14, 4.03, 45.03], [-14.42, 12.69, 44.97], [-1.16, 1.25, 44.97], [3.38, 5.23, 43.45], [-12.4, 13.12, 43.45], [-14.03, 12.91, 43.4], [3.04, 6.84, 43.4], [1.52, 6.83, 42.81], [-14.53, 14.35, 42.82], [-12.26, 15.56, 42.6], [1.12, 4.29, 42.6], [-14.57, 11.74, 42.45], [-0.33, 1.72, 42.44], [-11.35, 14.03, 40.77], [-14.2, 16.0, 40.78], [-2.27, 2.16, 40.62], [-15.65, 13.42, 40.62], [-11.77, 16.92, 40.41], [0.01, 3.37, 40.4], [-11.89, 12.86, 39.82], [-13.29, 16.92, 39.82], [3.45, 6.45, 39.77], [-13.52, 12.64, 39.78], [-0.12, 5.02, 38.23], [-13.36, 16.48, 38.24], [-13.89, 10.15, 38.18], [-15.68, 13.67, 38.18], [-0.67, 0.79, 37.3], [-13.83, 12.38, 37.3], [-11.45, 15.22, 37.03], [1.71, 3.64, 37.03], [1.77, 5.87, 36.15], [-13.53, 14.43, 36.14], [-0.61, 2.94, 36.09], [-15.85, 11.62, 36.09], [-11.29, 15.61, 34.55], [1.4, 3.37, 34.55], [-0.23, 3.16, 34.51], [-11.64, 17.22, 34.51], [-13.16, 17.21, 33.92], [-12.13, 12.65, 33.92], [1.54, 5.8, 33.7], [-13.56, 14.67, 33.7], [-0.77, 1.98, 33.55], [-15.01, 12.1, 33.55], [2.44, 4.28, 31.88], [-11.79, 14.3, 31.88], [0.14, 0.46, 31.73], [-13.24, 11.72, 31.73], [2.02, 7.17, 31.52], [-14.67, 13.75, 31.51], [1.91, 3.1, 30.92], [-10.89, 15.22, 30.93], [-11.23, 16.83, 30.88], [0.28, 2.89, 30.88], [2.29, 3.32, 29.35], [-10.96, 14.78, 29.36], [-0.12, 0.39, 29.3], [-13.27, 11.97, 29.32], [-15.32, 11.2, 28.42], [-0.08, 2.57, 28.41], [2.31, 5.48, 28.12], [-13.0, 14.03, 28.16], [-12.87, 16.24, 27.3], [0.26, 4.61, 27.27], [-15.31, 13.43, 27.2], [-2.19, 1.81, 27.17], [2.59, 5.84, 25.66], [-13.25, 13.64, 25.7], [-14.9, 13.52, 25.59], [2.13, 7.43, 25.55], [-10.74, 15.33, 25.0], [1.86, 2.92, 24.96], [-12.86, 16.33, 24.98], [0.12, 4.51, 24.95], [-15.53, 12.26, 24.82], [-1.16, 2.4, 24.79], [-2.22, 7.77, 49.36], [-5.28, 9.49, 49.35], [-5.04, 3.59, 49.36], [-6.54, 7.5, 49.36], [-2.78, 10.78, 49.39], [-2.6, 4.99, 49.39], [-2.9, 6.46, 48.74], [-4.27, 10.57, 48.74], [0.93, 8.13, 48.69], [-4.56, 6.4, 48.69], [-2.54, 6.53, 47.1], [-4.2, 10.22, 47.1], [-4.98, 3.77, 47.09], [-6.69, 7.39, 47.09], [-3.05, 2.48, 46.21], [-4.83, 6.0, 46.22], [-2.51, 8.81, 45.91], [-0.66, 5.39, 45.92], [-0.62, 7.57, 45.04], [-4.55, 8.05, 45.03], [-3.03, 4.63, 44.97], [-6.85, 5.27, 44.97], [-2.31, 9.26, 43.45], [-1.01, 5.07, 43.45], [-2.64, 4.86, 43.4], [-2.66, 10.87, 43.4], [-4.18, 10.86, 42.81], [-3.14, 6.3, 42.82], [-0.87, 7.51, 42.6], [-4.57, 8.32, 42.6], [-3.18, 3.68, 42.45], [-6.03, 5.74, 42.44], [0.04, 5.98, 40.77], [-2.81, 7.95, 40.78], [-7.96, 6.18, 40.62], [-4.26, 5.37, 40.62], [-0.38, 8.87, 40.41], [-5.69, 7.39, 40.4], [-0.5, 4.81, 39.82], [-1.9, 8.86, 39.82], [-2.24, 10.47, 39.77], [-2.13, 4.59, 39.78], [-5.82, 9.05, 38.23], [-1.97, 8.43, 38.24], [-2.5, 2.1, 38.18], [-4.29, 5.62, 38.18], [-6.37, 4.82, 37.3], [-2.44, 4.32, 37.3], [-0.06, 7.17, 37.03], [-3.98, 7.66, 37.03], [-3.93, 9.89, 36.15], [-2.14, 6.37, 36.14], [-6.3, 6.97, 36.09], [-4.46, 3.56, 36.09], [0.09, 7.56, 34.55], [-4.3, 7.4, 34.55], [-5.93, 7.18, 34.51], [-0.25, 9.16, 34.51], [-1.77, 9.16, 33.92], [-0.74, 4.6, 33.92], [-4.16, 9.83, 33.7], [-2.17, 6.62, 33.7], [-6.47, 6.01, 33.55], [-3.62, 4.04, 33.55], [-3.25, 8.3, 31.88], [-0.4, 6.25, 31.88], [-5.56, 4.48, 31.73], [-1.85, 3.67, 31.73], [-3.67, 11.2, 31.52], [-3.28, 5.69, 31.51], [-3.79, 7.13, 30.92], [0.5, 7.16, 30.93], [0.16, 8.77, 30.88], [-5.42, 6.92, 30.88], [-3.4, 7.35, 29.35], [0.42, 6.73, 29.35], [-5.8, 4.42, 29.29], [-1.88, 3.92, 29.29], [-3.93, 3.16, 28.41], [-5.76, 6.61, 28.4], [-3.37, 9.52, 28.1], [-1.61, 5.98, 28.1], [-1.47, 8.2, 27.26], [-5.42, 8.64, 27.25], [-3.92, 5.42, 27.16], [-7.87, 5.85, 27.16], [-3.09, 9.9, 25.63], [-1.87, 5.58, 25.64], [-3.53, 5.5, 25.54], [-3.56, 11.5, 25.54], [0.63, 7.23, 24.9], [-3.82, 6.98, 24.88], [-1.43, 8.37, 24.93], [-5.57, 8.57, 24.92], [-4.18, 4.23, 24.8], [-6.86, 6.5, 24.8], [-7.91, 11.8, 49.36], [-10.97, 13.51, 49.35], [-10.73, 7.62, 49.36], [-12.24, 11.53, 49.36], [-8.47, 14.81, 49.39], [-8.3, 9.01, 49.39], [-8.6, 10.49, 48.74], [-9.96, 14.6, 48.74], [-4.77, 12.15, 48.69], [-10.25, 10.43, 48.69], [-8.24, 10.55, 47.1], [-9.9, 14.24, 47.1], [-10.67, 7.8, 47.09], [-12.39, 11.41, 47.09], [-8.74, 6.51, 46.21], [-10.52, 10.03, 46.22], [-8.2, 12.84, 45.91], [-6.35, 9.42, 45.92], [-6.31, 11.6, 45.04], [-10.25, 12.08, 45.03], [-8.73, 8.66, 44.97], [-12.55, 9.3, 44.97], [-8.01, 13.28, 43.45], [-6.7, 9.1, 43.45], [-8.33, 8.88, 43.4], [-8.35, 14.89, 43.4], [-9.87, 14.88, 42.81], [-8.84, 10.32, 42.82], [-6.56, 11.53, 42.6], [-10.27, 12.35, 42.6], [-8.87, 7.71, 42.45], [-11.72, 9.77, 42.44], [-5.66, 10.01, 40.77], [-8.5, 11.98, 40.78], [-13.66, 10.21, 40.62], [-9.95, 9.4, 40.62], [-6.08, 12.9, 40.41], [-11.38, 11.42, 40.4], [-6.19, 8.83, 39.82], [-7.6, 12.89, 39.82], [-7.94, 14.5, 39.77], [-7.82, 8.62, 39.78], [-11.51, 13.07, 38.23], [-7.66, 12.45, 38.24], [-8.19, 6.12, 38.18], [-9.98, 9.64, 38.18], [-12.06, 8.84, 37.3], [-8.14, 8.35, 37.3], [-5.76, 11.2, 37.03], [-9.68, 11.69, 37.03], [-9.62, 13.92, 36.15], [-7.83, 10.4, 36.14], [-12.0, 11.0, 36.09], [-10.15, 7.59, 36.09], [-5.6, 11.58, 34.55], [-9.99, 11.42, 34.55], [-11.62, 11.21, 34.51], [-5.95, 13.19, 34.51], [-7.47, 13.18, 33.92], [-6.43, 8.62, 33.92], [-9.85, 13.86, 33.7], [-7.86, 10.64, 33.7], [-12.16, 10.04, 33.55], [-9.32, 8.07, 33.55], [-8.94, 12.33, 31.88], [-6.1, 10.28, 31.88], [-11.25, 8.51, 31.73], [-7.55, 7.7, 31.73], [-9.37, 15.22, 31.52], [-8.98, 9.72, 31.51], [-9.48, 11.16, 30.92], [-5.19, 11.19, 30.93], [-5.53, 12.8, 30.88], [-11.11, 10.94, 30.88], [-9.08, 11.37, 29.35], [-5.26, 10.75, 29.35], [-11.48, 8.45, 29.3], [-7.56, 7.96, 29.29], [-9.61, 7.19, 28.41], [-11.45, 10.64, 28.41], [-9.05, 13.54, 28.15], [-7.29, 10.01, 28.1], [-7.14, 12.23, 27.27], [-11.1, 12.69, 27.31], [-9.6, 9.44, 27.17], [-13.54, 9.89, 27.23], [-8.77, 13.94, 25.7], [-7.55, 9.63, 25.65], [-9.2, 9.55, 25.55], [-9.23, 15.53, 25.61], [-5.05, 11.3, 24.89], [-9.5, 11.04, 24.93], [-7.12, 12.43, 24.94], [-11.21, 12.66, 25.0], [-9.86, 8.3, 24.78], [-12.53, 10.53, 24.86]], "relaxed_positions_A": [[-12.81, 15.1, 6.63], [-14.95, 12.08, 6.61], [-12.8, 12.09, 9.64], [-10.69, 15.1, 9.63], [-12.81, 15.1, 12.67], [-10.68, 12.08, 12.67], [-12.81, 12.08, 15.69], [-10.68, 15.1, 15.69], [-12.81, 15.08, 18.88], [-10.67, 11.84, 18.69], [-14.18, 10.35, 22.28], [-12.15, 13.33, 22.11], [-8.54, 9.06, 6.63], [-6.41, 12.08, 6.61], [-8.53, 6.05, 9.64], [-6.42, 9.06, 9.63], [-8.54, 9.06, 12.67], [-6.41, 6.04, 12.67], [-4.27, 12.08, 15.69], [-6.41, 9.06, 15.69], [-8.36, 9.1, 18.59], [-6.4, 6.03, 18.86], [-8.5, 6.11, 22.02], [-6.44, 9.13, 21.9], [-8.54, 15.1, 6.63], [-10.68, 12.08, 6.61], [-8.53, 12.09, 9.64], [-10.69, 9.06, 9.63], [-8.54, 15.1, 12.67], [-6.41, 12.08, 12.67], [-8.54, 12.08, 15.69], [-10.68, 9.06, 15.69], [-8.54, 14.85, 18.65], [-6.23, 12.12, 18.66], [-10.06, 10.16, 22.14], [-7.99, 13.29, 22.05], [-4.27, 9.06, 6.63], [-6.41, 6.04, 6.61], [-4.26, 6.05, 9.64], [-2.14, 9.06, 9.63], [-4.27, 9.06, 12.67], [-2.14, 6.04, 12.67], [-4.27, 6.04, 15.69], [-2.14, 9.06, 15.69], [-4.27, 9.05, 18.82], [-2.29, 6.01, 18.62], [-4.2, 5.88, 22.0], [-2.08, 8.95, 21.86], [0.0, 3.02, 6.63], [2.13, 6.04, 6.61], [-17.07, 12.09, 9.64], [2.13, 3.02, 9.63], [0.0, 3.02, 12.67], [-14.95, 12.08, 12.67], [0.0, 0.0, 15.69], [-14.95, 15.1, 15.69], [-0.0, 3.25, 18.61], [-14.95, 12.07, 18.92], [-15.79, 13.81, 22.21], [-13.62, 16.89, 22.02], [0.0, 9.06, 6.63], [-2.14, 6.04, 6.61], [0.01, 6.05, 9.64], [-2.14, 3.02, 9.63], [0.0, 9.06, 12.67], [2.14, 6.04, 12.67], [0.0, 6.04, 15.69], [-2.14, 3.02, 15.69], [-0.16, 9.02, 18.58], [2.13, 6.26, 18.65], [1.51, 7.77, 22.08], [-0.69, 4.75, 21.93], [-13.6, 15.83, 49.36], [0.42, 5.46, 49.35], [-16.42, 11.64, 49.35], [-0.84, 3.48, 49.36], [2.92, 6.75, 49.38], [-13.99, 13.04, 49.39], [-14.29, 14.52, 48.74], [1.43, 6.54, 48.74], [-10.45, 16.18, 48.68], [1.14, 2.38, 48.68], [-13.92, 14.58, 47.1], [1.5, 6.19, 47.1], [-16.36, 11.83, 47.09], [-0.99, 3.36, 47.09], [-14.43, 10.53, 46.21], [0.87, 1.98, 46.21], [3.19, 4.79, 45.91], [-12.04, 13.45, 45.92], [-12.0, 15.63, 45.03], [1.15, 4.03, 45.03], [-14.42, 12.69, 44.97], [-1.15, 1.24, 44.97], [3.39, 5.23, 43.45], [-12.39, 13.12, 43.45], [-14.02, 12.91, 43.4], [3.04, 6.84, 43.4], [1.52, 6.83, 42.81], [-14.53, 14.35, 42.82], [-12.25, 15.56, 42.6], [1.13, 4.29, 42.6], [-14.56, 11.74, 42.45], [-0.33, 1.72, 42.44], [-11.35, 14.03, 40.77], [-14.19, 16.0, 40.78], [-2.26, 2.16, 40.62], [-15.64, 13.42, 40.62], [-11.77, 16.92, 40.41], [0.01, 3.37, 40.4], [-11.88, 12.86, 39.82], [-13.29, 16.92, 39.82], [3.45, 6.45, 39.77], [-13.51, 12.64, 39.77], [-0.12, 5.02, 38.23], [-13.35, 16.48, 38.24], [-13.88, 10.15, 38.18], [-15.67, 13.67, 38.18], [-0.67, 0.79, 37.3], [-13.83, 12.38, 37.3], [-11.45, 15.22, 37.03], [1.72, 3.64, 37.03], [1.77, 5.87, 36.15], [-13.52, 14.42, 36.14], [-0.6, 2.94, 36.09], [-15.84, 11.62, 36.09], [-11.29, 15.61, 34.55], [1.4, 3.37, 34.55], [-0.23, 3.16, 34.51], [-11.64, 17.22, 34.51], [-13.16, 17.21, 33.91], [-12.12, 12.65, 33.92], [1.54, 5.8, 33.7], [-13.55, 14.67, 33.7], [-0.77, 1.98, 33.55], [-15.01, 12.1, 33.54], [2.45, 4.28, 31.88], [-11.79, 14.3, 31.88], [0.14, 0.46, 31.73], [-13.24, 11.72, 31.73], [2.03, 7.17, 31.52], [-14.67, 13.74, 31.5], [1.91, 3.1, 30.92], [-10.88, 15.22, 30.92], [-11.22, 16.83, 30.88], [0.28, 2.89, 30.88], [2.3, 3.32, 29.34], [-10.95, 14.78, 29.35], [-0.12, 0.38, 29.29], [-13.26, 11.98, 29.3], [-15.32, 11.2, 28.42], [-0.06, 2.58, 28.42], [2.32, 5.48, 28.1], [-12.99, 14.03, 28.13], [-12.87, 16.25, 27.29], [0.25, 4.61, 27.26], [-15.31, 13.42, 27.19], [-2.18, 1.82, 27.15], [2.59, 5.84, 25.64], [-13.25, 13.65, 25.68], [-14.91, 13.52, 25.58], [2.13, 7.43, 25.54], [-10.74, 15.33, 24.97], [1.85, 2.92, 24.94], [-12.86, 16.35, 24.96], [0.11, 4.51, 24.92], [-15.54, 12.26, 24.79], [-1.16, 2.4, 24.76], [-2.21, 7.77, 49.36], [-5.27, 9.49, 49.35], [-5.03, 3.59, 49.35], [-6.54, 7.5, 49.36], [-2.77, 10.78, 49.38], [-2.6, 4.99, 49.39], [-2.9, 6.46, 48.74], [-4.26, 10.57, 48.74], [0.93, 8.13, 48.68], [-4.55, 6.4, 48.68], [-2.54, 6.53, 47.1], [-4.2, 10.21, 47.1], [-4.98, 3.77, 47.09], [-6.69, 7.39, 47.09], [-3.04, 2.48, 46.21], [-4.82, 6.0, 46.21], [-2.5, 8.81, 45.91], [-0.65, 5.39, 45.92], [-0.61, 7.57, 45.03], [-4.55, 8.05, 45.03], [-3.03, 4.63, 44.97], [-6.85, 5.27, 44.97], [-2.31, 9.26, 43.45], [-1.0, 5.07, 43.45], [-2.63, 4.86, 43.4], [-2.65, 10.86, 43.4], [-4.17, 10.86, 42.81], [-3.14, 6.3, 42.82], [-0.86, 7.5, 42.6], [-4.57, 8.32, 42.6], [-3.17, 3.68, 42.45], [-6.02, 5.74, 42.44], [0.04, 5.98, 40.77], [-2.8, 7.95, 40.78], [-7.96, 6.18, 40.62], [-4.25, 5.37, 40.62], [-0.38, 8.87, 40.41], [-5.68, 7.39, 40.4], [-0.49, 4.8, 39.82], [-1.9, 8.86, 39.82], [-2.24, 10.47, 39.77], [-2.12, 4.59, 39.77], [-5.81, 9.04, 38.23], [-1.96, 8.43, 38.24], [-2.49, 2.1, 38.18], [-4.28, 5.62, 38.18], [-6.36, 4.82, 37.3], [-2.44, 4.32, 37.3], [-0.06, 7.17, 37.03], [-3.98, 7.66, 37.03], [-3.92, 9.89, 36.15], [-2.13, 6.37, 36.14], [-6.3, 6.97, 36.09], [-4.45, 3.56, 36.09], [0.1, 7.55, 34.55], [-4.29, 7.4, 34.55], [-5.92, 7.18, 34.51], [-0.25, 9.16, 34.51], [-1.77, 9.16, 33.91], [-0.73, 4.6, 33.92], [-4.15, 9.83, 33.7], [-2.16, 6.62, 33.7], [-6.46, 6.01, 33.55], [-3.62, 4.04, 33.54], [-3.24, 8.3, 31.88], [-0.4, 6.25, 31.88], [-5.55, 4.48, 31.73], [-1.85, 3.67, 31.73], [-3.67, 11.2, 31.52], [-3.28, 5.69, 31.5], [-3.78, 7.13, 30.92], [0.51, 7.16, 30.92], [0.17, 8.77, 30.88], [-5.41, 6.91, 30.88], [-3.39, 7.35, 29.34], [0.43, 6.73, 29.34], [-5.81, 4.41, 29.28], [-1.88, 3.93, 29.28], [-3.93, 3.15, 28.41], [-5.75, 6.62, 28.41], [-3.37, 9.52, 28.07], [-1.6, 5.98, 28.08], [-1.46, 8.21, 27.24], [-5.42, 8.64, 27.24], [-3.92, 5.4, 27.15], [-7.86, 5.86, 27.14], [-3.09, 9.9, 25.6], [-1.87, 5.58, 25.62], [-3.53, 5.5, 25.52], [-3.55, 11.5, 25.52], [0.63, 7.24, 24.88], [-3.83, 6.98, 24.87], [-1.43, 8.38, 24.91], [-5.57, 8.57, 24.9], [-4.19, 4.24, 24.77], [-6.86, 6.5, 24.76], [-7.91, 11.8, 49.36], [-10.97, 13.51, 49.35], [-10.73, 7.62, 49.35], [-12.23, 11.53, 49.36], [-8.47, 14.8, 49.38], [-8.29, 9.01, 49.39], [-8.59, 10.49, 48.74], [-9.96, 14.6, 48.74], [-4.76, 12.15, 48.68], [-10.25, 10.43, 48.68], [-8.23, 10.55, 47.1], [-9.89, 14.24, 47.1], [-10.67, 7.8, 47.09], [-12.38, 11.41, 47.09], [-8.74, 6.51, 46.21], [-10.52, 10.03, 46.21], [-8.2, 12.84, 45.91], [-6.35, 9.42, 45.92], [-6.31, 11.6, 45.03], [-10.24, 12.08, 45.03], [-8.72, 8.66, 44.97], [-12.54, 9.3, 44.97], [-8.0, 13.28, 43.45], [-6.7, 9.1, 43.45], [-8.33, 8.88, 43.4], [-8.35, 14.89, 43.4], [-9.87, 14.88, 42.81], [-8.83, 10.32, 42.82], [-6.56, 11.53, 42.6], [-10.26, 12.34, 42.6], [-8.87, 7.71, 42.45], [-11.72, 9.77, 42.44], [-5.65, 10.0, 40.77], [-8.5, 11.98, 40.78], [-13.65, 10.21, 40.62], [-9.95, 9.4, 40.62], [-6.07, 12.9, 40.41], [-11.38, 11.42, 40.4], [-6.19, 8.83, 39.82], [-7.59, 12.89, 39.82], [-7.93, 14.5, 39.77], [-7.82, 8.62, 39.77], [-11.51, 13.07, 38.23], [-7.66, 12.45, 38.24], [-8.19, 6.12, 38.18], [-9.98, 9.64, 38.18], [-12.05, 8.84, 37.3], [-8.13, 8.35, 37.3], [-5.75, 11.2, 37.03], [-9.67, 11.69, 37.03], [-9.62, 13.92, 36.15], [-7.83, 10.4, 36.14], [-11.99, 11.0, 36.09], [-10.15, 7.59, 36.09], [-5.59, 11.58, 34.55], [-9.99, 11.42, 34.55], [-11.62, 11.21, 34.51], [-5.94, 13.19, 34.51], [-7.46, 13.18, 33.91], [-6.43, 8.62, 33.92], [-9.85, 13.86, 33.7], [-7.86, 10.64, 33.7], [-12.16, 10.04, 33.55], [-9.31, 8.07, 33.54], [-8.94, 12.33, 31.88], [-6.09, 10.27, 31.88], [-11.25, 8.51, 31.73], [-7.54, 7.7, 31.73], [-9.36, 15.22, 31.52], [-8.97, 9.72, 31.5], [-9.48, 11.16, 30.92], [-5.19, 11.19, 30.92], [-5.53, 12.8, 30.88], [-11.1, 10.94, 30.88], [-9.08, 11.37, 29.34], [-5.25, 10.75, 29.34], [-11.48, 8.44, 29.29], [-7.55, 7.97, 29.28], [-9.61, 7.18, 28.42], [-11.43, 10.64, 28.42], [-9.05, 13.54, 28.12], [-7.28, 10.01, 28.08], [-7.14, 12.24, 27.26], [-11.11, 12.69, 27.29], [-9.6, 9.43, 27.16], [-13.54, 9.9, 27.21], [-8.77, 13.94, 25.68], [-7.55, 9.63, 25.62], [-9.21, 9.54, 25.54], [-9.23, 15.54, 25.59], [-5.05, 11.31, 24.87], [-9.51, 11.03, 24.91], [-7.12, 12.43, 24.92], [-11.22, 12.66, 24.97], [-9.86, 8.3, 24.75], [-12.54, 10.54, 24.82]], "largest_force_eV_per_A": 0.076}, "notes_on_the_results": {"warnings": ["The joined cell has rearranged, moving an atom of Cs in CsBr by 2.5 Å, and another search could end elsewhere."]}, "run_times": ["structure search with the learned potential PET-MAD and D3 (360 atoms): 1,413 s on 16 vCPUs (Intel Xeon).", "r²SCAN+rVV10 potentials and edges of a bulk crystal in our DFT code, 2 runs (2 to 32 atoms): 4 to 19 s each on 16 vCPUs (Intel Xeon).", "HSE06 band edges of a bulk crystal in our DFT code (2 atoms): 6 s on 16 vCPUs (AMD EPYC).", "HSE06 band edges of a bulk crystal in our DFT code (32 atoms): 12 s on 60 vCPUs (AMD EPYC).", "r²SCAN+rVV10 relaxation of a slab in our DFT code (360 atoms): 994 s on 60 vCPUs (Intel Xeon).", "r²SCAN+rVV10 single point of a slab in our DFT code, 2 runs (288 to 360 atoms): 176 to 517 s each on 60 vCPUs (Intel Xeon).", "r²SCAN+rVV10 relaxation of a slab in our DFT code, 2 runs (72 to 288 atoms): 76 to 359 s each on 16 vCPUs (Intel Xeon).", "r²SCAN+rVV10 single point of a slab in our DFT code (72 atoms): 112 s on 16 vCPUs (Intel Xeon)."]}